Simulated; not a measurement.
{"formula": "Lu3PO3", "space_group": "C2/m", "property": "effective masses", "method": {"name": "r²SCAN without spin–orbit coupling or phonons, as the bare bands' conductivity masses, averaged over each edge's carriers at 300 K", "program": "The DFT code and BoltzTraP2 26.3.1"}, "notes": ["A carrier's mass is the harmonic mean over directions.", "The distance to the next band is the least at one k-point, among the states within 0.1 eV of the edge.", "r²SCAN puts lutetium's filled 4f level too high, so it may form the valence top here or mix into it, where a real crystal's doesn't.", "Values are capped at 50 mₑ. A heavier mass is only rough, and the interpolation's noise can make it far too light.", "Coordinates of k are in the reciprocal axes of the conventional cell.", "The remaining notes are on the crystal's structure and ground state.", "The gap in r²SCAN is typically 20 to 30% too narrow, by our tests."], "caution": "Some of these results are doubtful; see the notes after them.", "values": {"electron_mass_mₑ": 6.2, "electron_masses_by_direction_mₑ": {"along b": 2.5, "at 10° from the normal to the ab plane": 12, "at 10° from a": "over 50"}, "electron_density_of_states_mass_mₑ": 11, "effective_density_of_conduction_states_at_300_K_per_cm3": 9.4e+20, "conduction_bottom_at": "near k = (0.13, 0.45, −0.13)", "distance_to_the_next_conduction_band_eV": 0.38, "hole_mass_mₑ": 0.4, "hole_masses_by_direction_mₑ": {"along b": 0.14, "at 4° from the normal to the bc plane": 3.3, "at 4° from c": 7.3}, "hole_density_of_states_mass_mₑ": 1.5, "effective_density_of_valence_states_at_300_K_per_cm3": 4.6e+19, "valence_top_at": "zone-boundary point k = (0, 0, 0.5)", "distance_to_the_next_valence_band_eV": 0.05}, "structure": {"cell": {"a": 12.49, "b": 3.599, "c": 11.309, "beta": 118.66}, "sites": [["Lu", "4i", 0.112, 0, 0.4418], ["Lu", "4i", 0.1253, 0, 0.8895], ["Lu", "4i", 0.3278, 0, 0.7849], ["P", "4i", 0.3828, 0, 0.3162], ["O", "4i", 0.0676, 0, 0.1981], ["O", "4i", 0.3102, 0, 0.589], ["O", "4i", 0.3361, 0, 0.9853]], "relaxed_in": "r²SCAN", "starting_structure": "a guess, made by putting other elements into a known structure and scaling its cell"}, "ground_state": {"method": "r²SCAN", "program": "dft", "energy_above_hull_meV_per_atom": 110, "magnetic_order": "none"}, "notes_on_the_results": {"notes": ["Electrons, whose edge lies at a point near k = (0.13, 0.45, −0.13): 2.51 mₑ along b, 12.4 at 10° from the normal to the ab plane and 110 at 10° from a, with a harmonic mean of 6.16. Their density-of-states mass, with all bands and valleys, is 11.2 mₑ. At the edge's own wavevector, the next band lies 0.64 eV higher. Among the states within 0.1 eV of the edge, that vertical distance falls to about 0.38 eV."], "on_the_method": {"known_error": "We have no test on bands as narrow as its electrons', whose masses depend strongly on the functional, and whose real carriers often hop as small polarons, while in our tests the holes' masses of nine semiconductors were 13% off HSE06's."}}, "run_times": {"this_property": ["r²SCAN single point with band energies, 5 runs (14 atoms, 54 k-points): from 11 s (bands at 64 k-points) to 79 s (bands at 289 k-points) on 16 vCPUs (Intel Xeon), summing to 2.4 min.", "r²SCAN single point with band energies, 2 runs (14 atoms, 54 k-points): 5 s (bands at 1 k-point) and 10 s (bands at 52 k-points) on 4 vCPUs (AMD EPYC).", "BoltzTraP2, band interpolation and Boltzmann transport (14 atoms, 4 bands, 624 irreducible k-points): 33 s on 4 vCPUs (AMD EPYC).", "Together these used 41 vCPU-minutes."]}}